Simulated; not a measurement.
{"material": "P4₂/mnm CoF₂(101) on Fm-3m Li₂O(111)", "family": "junctions of semiconductors and insulators", "design": {"substrate": "Li2O", "film": "CoF2", "fit": 1}, "method": "One abrupt interface between two stoichiometric slabs in vacuum, at 0 K, with the film strained to the substrate. Indices are on the axes of each space group's standard setting. Each crystal was relaxed beforehand in r²SCAN+rVV10 in VASP. The learned potential PET-MAD ranked its faces and endings, and with D3 chose the arrangement, and but for magnetic metals and some other magnets set the film's thinning and inner displacements and each slab's far face, which DFT holds as they are. r²SCAN+rVV10 in our DFT code (PAW, 480 eV, dipole correction) relaxed up to 6 Å on each side of the interface, and the same atoms of each slab alone, for up to three pairs of endings. The values are those of the pair with the highest work of separation less the cost of its two cuts, which is the potential's less what the bare slabs gain in DFT. Band edges are those of the unstrained bulk crystals in HSE06, plus any spin–orbit shift from r²SCAN in VASP, lined up by the atoms' potentials in each slab's middle, and followed to the interface along any field there.", "check_against_measurements": {"summary": "The valence offsets were compared with published measurements on 103 pairs, whatever face was measured, and the conduction offsets on 40, many of them derived from measured gaps. They were 0.91 and 0.93 eV off (root mean square). Half of the valence offsets were within 0.38 eV, but 19 missed by over 1 eV, and the worst by 3.9 eV. Sorted afterwards, those with a face that is said to be made neutral by a partly filled plane, or with a warning of a field, did no better than predicting no change, and those with a gap of over 6 eV were about 1.2 eV off. The work and the dipole are unchecked. About a fifth of the library was added after this comparison: most of its magnets, ordered alloys and semimetals, every crystal of over 24 atoms, and those with Pr, Nd or a noble gas.", "properties": {"valence offset": {"bar": "missed, with a mean error in a change of 0.92 eV, against a bar of 0.35 and 1.76 for predicting no change", "least_change_taken_as_resolved": "0.95 eV"}, "conduction offset": {"bar": "missed, with a mean error in a change of 0.70 eV, against a bar of 0.35 and 1.42 for predicting no change", "least_change_taken_as_resolved": "0.95 eV"}}}, "known_limit": "Our DFT code often warns that a k-mesh, which is shifted off Γ, lacks the crystal's symmetry. For 107 bulk crystals with that warning, the HSE06 gaps were within 0.1 eV of VASP's. Its effect on the slabs is untested.", "warnings": ["HSE06 can miss a magnet's gap by over 1 eV. It makes those of iron(III)'s and chromium(III)'s oxides too wide, and those of manganese(II)'s compounds too narrow.", "Nothing tests how far the two crystals would react in time, or whether this interface could be grown. Other faces, endings or oxygen contents can give very different values."], "caution": "Some of these results are doubtful; see the notes after them.", "substrate": {"formula": "Li2O", "space_group": "Fm-3m", "lattice_lengths_A": [4.565, 4.565, 4.565], "face": "(111)", "cells_in_the_ending": 1, "outer_planes_before_relaxing": "Li, O at 0.7 Å, Li at 1.3 Å, Li at 2.6 Å", "on_the_relaxed_bare_face": "each element's outermost atom lies at a depth of 0.0 Å for Li and 0.6 Å for O", "hse06_gap_eV": 6.67, "r2scan_rvv10_gap_without_spin_orbit_coupling_eV": 5.72, "spin_orbit_coupling_included": false, "bare_ionisation_energy_eV": 4.97, "bare_electron_affinity_eV": -1.69}, "film": {"formula": "CoF2", "space_group": "P4_2/mnm", "lattice_lengths_A": [4.632, 4.632, 3.179], "face": "(101)", "cells_in_the_ending": 1, "outer_planes_before_relaxing": "F₂, Co₂ at 0.8 Å, F₂ at 1.6 Å, F₂ at 2.6 Å", "on_the_relaxed_bare_face": "each element's outermost atom lies at a depth of 0.0 Å for F and 0.7 Å for Co", "space_group_note": "The group is that without the spins. The cell was relaxed in a magnetic order of lower symmetry.", "note": "The lattice lengths are the unstrained crystal's, and the bare levels the strained film's.", "hse06_gap_eV": 4.97, "r2scan_rvv10_gap_without_spin_orbit_coupling_eV": 1.71, "spin_orbit_coupling_included": false, "bare_ionisation_energy_eV": 7.46, "bare_electron_affinity_eV": 2.5}, "fit": "2 cells of CoF₂(101) on 6 of Li₂O(111), with [10-1] along [1-21], in 54.1 Å² and 210 atoms; the film is strained by +4.5% and −0.5% in the plane and −2.2% along its normal", "values": {"valence_offset_eV": -0.49, "conduction_offset_eV": -2.19, "work_of_separation_J_per_m2": 0.77, "shortest_distance_across_A": 1.89, "interface_dipole_eV": 1.99, "alignment": "staggered (type II), with the lower conduction edge in CoF₂ and the higher valence edge in Li₂O"}, "standard_errors": {}, "definitions": {"valence_offset_eV": "The film's valence edge less the substrate's.", "conduction_offset_eV": "The film's conduction edge less the substrate's.", "work_of_separation_J_per_m2": "The energy to part the interface into two relaxed slabs, with the film still strained.", "shortest_distance_across_A": "The shortest distance between an atom of the substrate and one of the film.", "interface_dipole_eV": "How far joining raises the film's levels against the substrate's, from where a common vacuum level puts them."}, "search": ["the learned potential PET-MAD, with D3's dispersion, relaxed 32 placings, and has a work of separation of 1.00 J/m² for this one", "Li₂O ends, before relaxing and in one cell of its face, in Li, O at 0.7 Å, Li at 1.3 Å, Li at 2.6 Å", "CoF₂ ends, before relaxing and in one cell of its face, in F₂, Co₂ at 0.8 Å, F₂ at 1.6 Å, F₂ at 2.6 Å", "the potential has no spin, and was given Zn in place of Co"], "other_endings": [], "bonding": "shortest distance across 1.89 Å (F–Li, the film's atom first); contacts within 1.17 times their covalent radii and 0.7 Å of both atoms' shortest: F–Li 11.1 per nm² at 1.89–2.09 Å, Co–O 3.7 per nm² at 1.99 Å, Co–Li 7.4 per nm² at 2.52–2.75 Å", "magnetism": ["bulk CoF₂ is antiferromagnetic, with 2.7 µB on Co, which came lowest from 7 collinear starts in VASP's r²SCAN before it was relaxed; longer and non-collinear orders weren't tried, and the real crystal's may differ", "in our DFT code's spheres, which differ from VASP's, its magnetic atoms nearest the interface have 2.5 µB on Co, against 2.5 µB on Co at the bare face; inside the slab they have 2.6 µB on Co", "CoF₂'s cells are counted as magnetic ones, and its slab's moments needn't cancel", "with spins started as in the bulk, the joined cell has 0.0 µB, and its parts 0.0"], "moments_of_the_structures_atoms_bohr_magnetons": [0.0, 0.0, -0.0, 0.0, 0.0, 0.0, -0.0, 0.0, 0.0, -0.0, 0.0, -0.0, 0.0, 0.0, 0.0, 0.0, 0.0, 0.0, 0.0, -0.0, 0.0, 0.0, -0.0, -0.0, -0.0, 0.0, -0.0, 0.0, -0.0, -0.0, 0.0, 0.0, -0.0, -0.0, -0.0, -0.0, -0.0, -0.0, -0.0, -0.0, 0.09, -0.0, -0.0, -0.0, 0.0, 0.0, -0.0, 0.0, -0.0, -0.0, 0.0, 0.0, -0.0, 0.0, 0.0, 0.0, 0.0, 0.0, -0.0, 0.0, -0.0, -0.01, 0.0, 0.0, -0.0, 0.0, 0.0, -0.0, -0.0, 0.0, -0.0, -0.0, 0.0, -0.0, -0.0, -0.0, -0.0, 0.0, -0.0, 0.0, -0.0, 0.0, 0.01, -0.0, -0.0, 0.0, -0.0, -0.0, 0.0, -0.0, 0.0, 0.0, 0.0, -0.0, 0.0, 0.0, 0.0, 0.0, 0.0, 0.0, 0.0, 0.0, 0.0, -0.09, 0.0, 0.0, 0.0, -0.0, 0.0, 0.0, 0.0, -0.0, 0.0, -0.0, -0.0, 0.0, -0.0, 0.0, -0.0, -0.0, -0.0, -0.0, -0.0, -0.0, 0.0, -0.0, -0.0, 0.0, 2.51, -2.51, -0.02, 0.02, -0.04, 0.04, 2.59, -2.59, -0.03, 0.03, -0.03, 0.03, 2.6, -2.6, -0.03, 0.03, -0.03, 0.03, 2.6, -2.6, -0.03, 0.03, -0.03, 0.03, 2.6, -2.6, -0.03, 0.02, -0.03, 0.03, 2.59, -2.59, -0.04, 0.01, -0.02, 0.02, 2.49, -2.49, -0.03, -0.01, -0.0, 0.0, 2.51, -2.51, -0.02, 0.02, -0.04, 0.04, 2.59, -2.59, -0.03, 0.03, -0.03, 0.03, 2.6, -2.6, -0.03, 0.03, -0.03, 0.03, 2.6, -2.6, -0.03, 0.03, -0.03, 0.03, 2.6, -2.6, -0.02, 0.03, -0.02, 0.02, 2.59, -2.59, -0.01, 0.04, -0.03, 0.03, 2.52, -2.52, 0.01, 0.03], "structure": {"cell_A": [[0.0, 5.591, 0.0], [-9.683, 0.0, 0.0], [0.0, 0.0, 50.4]], "symbols": "Li O Li Li O Li Li O Li Li O Li Li O Li Li O Li Li O Li Li O Li Li O Li Li O Li Li O Li Li O Li Li O Li Li O Li Li O Li Li O Li Li O Li Li O Li Li O Li Li O Li Li O Li Li O Li Li O Li Li O Li Li O Li Li O Li Li O Li Li O Li Li O Li Li O Li Li O Li Li O Li Li O Li Li O Li Li O Li Li O Li Li O Li Li O Li Li O Li Li O Li Li O Li Li O Li F F Co Co F F F F Co Co F F F F Co Co F F F F Co Co F F F F Co Co F F F F Co Co F F F F Co Co F F F F Co Co F F F F Co Co F F F F Co Co F F F F Co Co F F F F Co Co F F F F Co Co F F F F Co Co F F", "substrate_atoms": 126, "positions_from_the_learned_potential_A": [[-6.45, 1.86, 7.56], [-8.07, 2.79, 8.18], [-4.84, 0.93, 8.84], [-8.07, 2.79, 10.15], [-4.84, 0.93, 10.81], [-6.45, 1.86, 11.46], [-4.84, 0.93, 12.76], [-6.46, 1.86, 13.42], [-8.07, 2.8, 14.08], [-6.46, 1.86, 15.4], [-8.07, 2.8, 16.06], [-4.84, 0.93, 16.72], [-8.07, 2.8, 18.03], [-4.84, 0.93, 18.69], [-6.46, 1.86, 19.35], [-4.85, 0.93, 20.68], [-6.51, 1.89, 21.32], [-8.1, 2.81, 21.9], [-6.5, 1.85, 23.37], [-6.44, 5.55, 23.81], [-4.84, 1.05, 24.51], [-8.07, 4.66, 7.56], [-9.68, 5.59, 8.18], [-6.45, 3.73, 8.84], [-9.68, 5.59, 10.15], [-6.45, 3.73, 10.81], [-8.07, 4.66, 11.46], [-6.46, 3.73, 12.76], [-8.07, 4.66, 13.42], [0.0, 5.59, 14.08], [-8.07, 4.66, 15.4], [0.0, 5.59, 16.06], [-6.46, 3.73, 16.72], [0.0, 5.59, 18.03], [-6.46, 3.73, 18.69], [-8.07, 4.66, 19.35], [-6.45, 3.74, 20.66], [-8.12, 4.63, 21.32], [-9.65, 0.02, 21.89], [-8.19, 4.57, 23.73], [-8.04, 2.7, 24.51], [-6.18, 3.81, 24.67], [-3.23, 1.86, 7.56], [-4.84, 2.79, 8.18], [-1.61, 0.93, 8.84], [-4.84, 2.79, 10.15], [-1.61, 0.93, 10.81], [-3.23, 1.86, 11.46], [-1.61, 0.93, 12.76], [-3.23, 1.86, 13.42], [-4.84, 2.8, 14.08], [-3.23, 1.86, 15.4], [-4.84, 2.8, 16.06], [-1.61, 0.93, 16.72], [-4.84, 2.8, 18.03], [-1.61, 0.93, 18.69], [-3.23, 1.86, 19.35], [-1.62, 0.94, 20.66], [-3.22, 1.87, 21.24], [-4.87, 2.81, 21.95], [-3.24, 1.92, 23.19], [-3.28, 0.07, 23.82], [-1.89, 1.01, 24.66], [-4.84, 4.66, 7.56], [-6.45, 5.59, 8.18], [-3.22, 3.73, 8.84], [-6.46, 5.59, 10.15], [-3.22, 3.73, 10.81], [-4.84, 4.66, 11.46], [-3.23, 3.73, 12.76], [-4.84, 4.66, 13.42], [-6.46, 5.59, 14.08], [-4.84, 4.66, 15.4], [-6.46, 5.59, 16.06], [-3.23, 3.73, 16.72], [-6.46, 5.59, 18.03], [-3.23, 3.73, 18.69], [-4.84, 4.66, 19.35], [-3.22, 3.72, 20.67], [-4.85, 4.66, 21.24], [-6.54, 5.56, 22.0], [-4.83, 4.72, 23.19], [-4.79, 2.87, 23.83], [-3.23, 3.85, 24.5], [-9.68, 1.86, 7.56], [-1.61, 2.79, 8.18], [-8.06, 0.93, 8.84], [-1.61, 2.79, 10.15], [-8.06, 0.93, 10.81], [-9.68, 1.86, 11.46], [-8.07, 0.93, 12.76], [-0.0, 1.86, 13.42], [-1.61, 2.8, 14.08], [-0.0, 1.86, 15.4], [-1.61, 2.8, 16.06], [-8.07, 0.93, 16.72], [-1.61, 2.8, 18.03], [-8.07, 0.93, 18.69], [-0.0, 1.86, 19.35], [-8.06, 0.93, 20.66], [-9.63, 1.84, 21.33], [-1.54, 2.77, 21.99], [-9.59, 1.8, 23.69], [-0.04, 5.52, 24.51], [-7.51, 0.66, 25.15], [-1.61, 4.66, 7.56], [-3.23, 5.59, 8.18], [-9.68, 3.73, 8.84], [-3.23, 5.59, 10.15], [-9.68, 3.73, 10.81], [-1.61, 4.66, 11.46], [-0.0, 3.73, 12.76], [-1.61, 4.66, 13.42], [-3.23, 5.59, 14.08], [-1.61, 4.66, 15.4], [-3.23, 5.59, 16.06], [-0.0, 3.73, 16.72], [-3.23, 5.59, 18.03], [-0.0, 3.73, 18.69], [-1.61, 4.66, 19.35], [-0.01, 3.72, 20.66], [-1.56, 4.68, 21.32], [-3.2, 0.01, 21.95], [-1.56, 4.65, 23.38], [-1.64, 2.76, 23.81], [-0.63, 3.38, 25.22], [-4.29, 4.51, 42.84], [-3.82, 1.72, 42.84], [-7.83, 3.27, 42.09], [-5.13, 0.48, 42.09], [-6.21, 2.16, 41.46], [-6.75, 4.96, 41.46], [-4.35, 0.65, 40.25], [-3.77, 3.44, 40.25], [-7.66, 5.1, 39.6], [-5.3, 2.31, 39.6], [-6.18, 3.97, 38.85], [-6.78, 1.17, 38.85], [-4.35, 2.39, 37.78], [-3.77, 5.18, 37.78], [-7.69, 1.26, 37.03], [-5.27, 4.05, 37.03], [-6.18, 0.13, 36.27], [-6.77, 2.92, 36.28], [-4.35, 4.18, 35.22], [-3.77, 1.38, 35.22], [-7.69, 3.05, 34.47], [-5.27, 0.25, 34.46], [-6.18, 1.92, 33.71], [-6.77, 4.71, 33.71], [-4.35, 0.38, 32.66], [-3.77, 3.17, 32.66], [-7.69, 4.84, 31.9], [-5.27, 2.04, 31.9], [-6.18, 3.71, 31.15], [-6.77, 0.91, 31.15], [-4.39, 2.05, 30.03], [-3.72, 4.85, 30.04], [-7.71, 1.09, 29.32], [-5.33, 3.7, 29.37], [-6.16, 5.48, 28.83], [-6.85, 2.68, 28.47], [-4.43, 3.89, 27.52], [-3.69, 1.08, 27.52], [-2.8, 2.86, 27.11], [-5.34, 0.07, 27.1], [-5.98, 1.56, 26.09], [-6.75, 4.53, 26.31], [-9.14, 4.51, 42.84], [-8.67, 1.72, 42.84], [-2.99, 3.27, 42.09], [-0.29, 0.48, 42.09], [-1.37, 2.16, 41.46], [-1.9, 4.96, 41.46], [-9.19, 0.65, 40.25], [-8.61, 3.44, 40.25], [-2.81, 5.1, 39.6], [-0.46, 2.31, 39.6], [-1.34, 3.97, 38.85], [-1.94, 1.17, 38.85], [-9.19, 2.39, 37.78], [-8.61, 5.18, 37.78], [-2.85, 1.26, 37.03], [-0.43, 4.05, 37.03], [-1.34, 0.13, 36.27], [-1.93, 2.92, 36.28], [-9.19, 4.18, 35.22], [-8.61, 1.38, 35.22], [-2.85, 3.05, 34.47], [-0.43, 0.25, 34.46], [-1.34, 1.92, 33.71], [-1.93, 4.71, 33.71], [-9.19, 0.38, 32.66], [-8.61, 3.17, 32.66], [-2.85, 4.84, 31.9], [-0.43, 2.04, 31.9], [-1.34, 3.71, 31.15], [-1.93, 0.91, 31.15], [-9.21, 2.18, 30.03], [-8.59, 4.97, 30.03], [-2.79, 0.9, 29.37], [-0.41, 3.88, 29.32], [-1.26, 5.48, 28.47], [-1.95, 2.68, 28.83], [-9.36, 3.81, 27.26], [-8.44, 1.02, 27.28], [-7.76, 2.81, 26.47], [-0.33, 0.02, 26.46], [-1.38, 1.73, 26.32], [-2.13, 4.34, 26.1]], "relaxed_positions_A": [[-6.45, 1.86, 7.56], [-8.07, 2.79, 8.18], [-4.84, 0.93, 8.84], [-8.07, 2.79, 10.15], [-4.84, 0.93, 10.81], [-6.45, 1.86, 11.46], [-4.84, 0.93, 12.76], [-6.46, 1.86, 13.42], [-8.07, 2.8, 14.08], [-6.46, 1.86, 15.4], [-8.07, 2.8, 16.06], [-4.84, 0.93, 16.72], [-8.07, 2.8, 18.03], [-4.84, 0.93, 18.69], [-6.46, 1.86, 19.35], [-4.86, 0.92, 20.68], [-6.5, 1.89, 21.34], [-8.1, 2.82, 21.87], [-6.52, 1.87, 23.36], [-6.44, 5.57, 23.85], [-4.85, 1.07, 24.5], [-8.07, 4.66, 7.56], [-9.68, 5.59, 8.18], [-6.45, 3.73, 8.84], [-9.68, 5.59, 10.15], [-6.45, 3.73, 10.81], [-8.07, 4.66, 11.46], [-6.46, 3.73, 12.76], [-8.07, 4.66, 13.42], [0.0, 5.59, 14.08], [-8.07, 4.66, 15.4], [0.0, 5.59, 16.06], [-6.46, 3.73, 16.72], [0.0, 5.59, 18.03], [-6.46, 3.73, 18.69], [-8.07, 4.66, 19.35], [-6.45, 3.74, 20.66], [-8.12, 4.64, 21.34], [-9.65, 0.02, 21.88], [-8.2, 4.57, 23.72], [-8.05, 2.73, 24.57], [-6.21, 3.82, 24.7], [-3.23, 1.86, 7.56], [-4.84, 2.79, 8.18], [-1.61, 0.93, 8.84], [-4.84, 2.79, 10.15], [-1.61, 0.93, 10.81], [-3.23, 1.86, 11.46], [-1.61, 0.93, 12.76], [-3.23, 1.86, 13.42], [-4.84, 2.8, 14.08], [-3.23, 1.86, 15.4], [-4.84, 2.8, 16.06], [-1.61, 0.93, 16.72], [-4.84, 2.8, 18.03], [-1.61, 0.93, 18.69], [-3.23, 1.86, 19.35], [-1.62, 0.95, 20.66], [-3.22, 1.87, 21.27], [-4.87, 2.81, 21.95], [-3.23, 1.93, 23.2], [-3.28, 0.08, 23.86], [-1.87, 1.03, 24.69], [-4.84, 4.66, 7.56], [-6.45, 5.59, 8.18], [-3.22, 3.73, 8.84], [-6.46, 5.59, 10.15], [-3.22, 3.73, 10.81], [-4.84, 4.66, 11.46], [-3.23, 3.73, 12.76], [-4.84, 4.66, 13.42], [-6.46, 5.59, 14.08], [-4.84, 4.66, 15.4], [-6.46, 5.59, 16.06], [-3.23, 3.73, 16.72], [-6.46, 5.59, 18.03], [-3.23, 3.73, 18.69], [-4.84, 4.66, 19.35], [-3.22, 3.72, 20.67], [-4.85, 4.67, 21.27], [-6.54, 5.56, 22.01], [-4.84, 4.73, 23.2], [-4.8, 2.87, 23.86], [-3.22, 3.87, 24.49], [-9.68, 1.86, 7.56], [-1.61, 2.79, 8.18], [-8.06, 0.93, 8.84], [-1.61, 2.79, 10.15], [-8.06, 0.93, 10.81], [-9.68, 1.86, 11.46], [-8.07, 0.93, 12.76], [0.0, 1.86, 13.42], [-1.61, 2.8, 14.08], [0.0, 1.86, 15.4], [-1.61, 2.8, 16.06], [-8.07, 0.93, 16.72], [-1.61, 2.8, 18.03], [-8.07, 0.93, 18.69], [0.0, 1.86, 19.35], [-8.05, 0.93, 20.65], [-9.64, 1.84, 21.35], [-1.54, 2.77, 22.0], [-9.58, 1.8, 23.68], [-0.03, 5.54, 24.57], [-7.59, 0.68, 25.14], [-1.61, 4.66, 7.56], [-3.23, 5.59, 8.18], [-9.68, 3.73, 8.84], [-3.23, 5.59, 10.15], [-9.68, 3.73, 10.81], [-1.61, 4.66, 11.46], [0.0, 3.73, 12.76], [-1.61, 4.66, 13.42], [-3.23, 5.59, 14.08], [-1.61, 4.66, 15.4], [-3.23, 5.59, 16.06], [0.0, 3.73, 16.72], [-3.23, 5.59, 18.03], [0.0, 3.73, 18.69], [-1.61, 4.66, 19.35], [-0.02, 3.73, 20.65], [-1.56, 4.68, 21.34], [-3.2, 0.01, 21.96], [-1.54, 4.66, 23.37], [-1.64, 2.78, 23.85], [-0.54, 3.41, 25.21], [-4.29, 4.43, 42.85], [-3.82, 1.64, 42.85], [-7.83, 3.19, 42.1], [-5.13, 0.4, 42.09], [-6.21, 2.08, 41.47], [-6.75, 4.87, 41.47], [-4.35, 0.56, 40.26], [-3.77, 3.36, 40.26], [-7.66, 5.02, 39.61], [-5.3, 2.23, 39.61], [-6.18, 3.88, 38.85], [-6.78, 1.09, 38.86], [-4.35, 2.31, 37.79], [-3.76, 5.1, 37.79], [-7.69, 1.17, 37.04], [-5.27, 3.97, 37.03], [-6.18, 0.05, 36.28], [-6.77, 2.84, 36.28], [-4.35, 4.1, 35.23], [-3.76, 1.3, 35.23], [-7.69, 2.96, 34.47], [-5.27, 0.17, 34.47], [-6.18, 1.84, 33.72], [-6.77, 4.63, 33.72], [-4.35, 0.3, 32.66], [-3.76, 3.09, 32.67], [-7.69, 4.75, 31.91], [-5.27, 1.96, 31.91], [-6.18, 3.63, 31.16], [-6.77, 0.83, 31.16], [-4.37, 2.02, 30.07], [-3.74, 4.82, 30.07], [-7.71, 1.02, 29.3], [-5.31, 3.71, 29.36], [-6.14, 5.47, 28.8], [-6.84, 2.69, 28.55], [-4.42, 3.88, 27.53], [-3.7, 1.08, 27.53], [-2.83, 2.83, 27.01], [-5.3, 0.04, 27.01], [-6.03, 1.59, 26.15], [-6.77, 4.54, 26.35], [-9.14, 4.43, 42.85], [-8.67, 1.64, 42.85], [-2.99, 3.19, 42.1], [-0.29, 0.4, 42.09], [-1.37, 2.08, 41.47], [-1.9, 4.87, 41.47], [-9.19, 0.56, 40.26], [-8.61, 3.36, 40.26], [-2.81, 5.02, 39.61], [-0.46, 2.23, 39.61], [-1.34, 3.88, 38.85], [-1.94, 1.09, 38.86], [-9.19, 2.31, 37.79], [-8.61, 5.1, 37.79], [-2.85, 1.17, 37.04], [-0.43, 3.97, 37.03], [-1.34, 0.05, 36.28], [-1.93, 2.84, 36.28], [-9.19, 4.1, 35.23], [-8.61, 1.3, 35.23], [-2.85, 2.96, 34.47], [-0.43, 0.17, 34.47], [-1.34, 1.84, 33.72], [-1.93, 4.63, 33.72], [-9.19, 0.3, 32.66], [-8.61, 3.09, 32.67], [-2.85, 4.75, 31.91], [-0.43, 1.96, 31.91], [-1.34, 3.63, 31.16], [-1.93, 0.83, 31.16], [-9.19, 2.14, 30.06], [-8.6, 4.93, 30.06], [-2.8, 0.91, 29.36], [-0.4, 3.81, 29.3], [-1.27, 5.49, 28.54], [-1.97, 2.67, 28.79], [-9.33, 3.82, 27.32], [-8.47, 1.03, 27.33], [-7.73, 2.78, 26.53], [-0.37, -0.01, 26.53], [-1.35, 1.75, 26.35], [-2.07, 4.36, 26.14]], "largest_force_eV_per_A": 0.078}, "notes_on_the_results": {"warnings": ["CoF₂'s d shells can be filled in several ways of nearly equal energy, and no lower one was sought, in the bulk or in a slab. Its gap and the work are less sure for that."]}, "run_times": ["structure search with the learned potential PET-MAD and D3 (210 atoms): 686 s on 16 vCPUs (AMD EPYC).", "r²SCAN+rVV10 potentials and edges of a bulk crystal in our DFT code, 2 runs (3 to 6 atoms): 4 to 6 s each on 16 vCPUs (AMD EPYC).", "HSE06 band edges of a bulk crystal in our DFT code, 2 runs (3 to 6 atoms): 4 to 8 s each on 16 vCPUs (AMD EPYC).", "r²SCAN+rVV10 relaxation of a slab in our DFT code, 3 runs (84 to 210 atoms): 35 to 1,648 s each on 16 vCPUs (AMD EPYC, Intel Xeon).", "r²SCAN+rVV10 single point of a slab in our DFT code, 3 runs (84 to 210 atoms): 14 to 630 s each on 16 vCPUs (AMD EPYC, Intel Xeon)."]}